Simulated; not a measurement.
{"formula": "Fr8CmO6", "space_group": "P-1", "property": "Bader charges", "method": {"name": "r²SCAN+rVV10, with Bader's analysis of the density", "program": "our DFT code", "known_error": "In our tests on over 100 crystals, our DFT code's and VASP's mean charges of an element differed by 0.01 e in the median, and by about 0.3 e at most, in perchlorates, where our DFT code's match a calculation with all the electrons."}, "notes": ["Sites are numbered by element in the order of the structure's list, and are given only where an element's atoms differ by 0.05 e or more.", "A Bader charge is not an oxidation state: in a salt it's usually smaller, and in an alloy it also counts how the atoms share the space.", "Our own script averages the atoms' charges, and gives any maximum of the density on a bond between two like atoms of a non-metal or metalloid to those atoms.", "The values leave out spin–orbit coupling.", "The remaining notes are on the crystal's structure and ground state.", "Nearly all the compounds of Cm and Fr from which the hull is built are copies of like elements' compounds, so a missing competing phase is likelier than usual.", "r²SCAN+rVV10 can choose the wrong magnetic order, or give one to a crystal that really has none."], "caution": "The crystal's structure or ground state is in some doubt; see the notes after the results.", "structure": {"cell": {"a": 7.268, "b": 7.275, "c": 10.545, "alpha": 90.04, "beta": 109.98, "gamma": 119.44}, "sites": [["Fr", "2i", 0.1264, 0.2282, 0.6925], ["Fr", "2i", 0.2076, 0.439, 0.3117], ["Fr", "2i", 0.3293, 0.6701, 0.0003], ["Fr", "2i", 0.4568, 0.8966, 0.6886], ["Cm", "1a", 0, 0, 0], ["O", "2i", 0.108, 0.7958, 0.1561], ["O", "2i", 0.1513, 0.9408, 0.8439], ["O", "2i", 0.3205, 0.2758, 0.1291]], "relaxed_in": "r²SCAN+rVV10", "starting_structure": "a guess, made by putting other elements into another crystal's structure, with its cell estimated from like compounds, by learned potentials and a fit to DFT's volumes"}, "values": {"mean_charges_e": {"Fr": 0.74, "Cm": 2.21, "O": -1.35}, "charges_of_unlike_sites_e": {"Fr1": 0.7, "Fr2": 0.72, "Fr3": 0.8, "Fr4": 0.72, "O1": -1.4, "O2": -1.4, "O3": -1.25}, "mean_basin_volumes_Å3": {"Fr": 41.1, "Cm": 16.7, "O": 16.9}}, "ground_state": {"method": "r²SCAN+rVV10", "program": "our DFT code", "energy_above_hull_meV_per_atom": 41, "magnetic_order": "ferromagnetic", "kind_of_order_is_decided_in_this_method": false}, "notes_on_the_results": {"notes": ["The remaining notes are on the crystal's structure and ground state.", "The crystal's relaxation began in space group R-3 with 15 atoms in the primitive cell, and didn't keep that symmetry.", "The magnetic order is undecided, since the lowest states are too close to rank with confidence. The spins lie 7.3 Å or more apart and hardly couple, so they would be paramagnetic at all but the lowest temperatures.", "At its size, the gap in r²SCAN+rVV10 is typically 20 to 40% too narrow, by our tests, and can be under half the real one."]}, "run_times": {"this_property": ["Our DFT code, r²SCAN+rVV10 single point with Bader charges (15 atoms, 100 k-points, spin-polarised): 2.1 min on 16 vCPUs (Intel Xeon)."]}}